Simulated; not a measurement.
{"property": "segregation of a dopant, solute or vacancy to a planar fault", "host": "Ta", "host_structure": "bcc", "fault": "top of the slip by 1/2[1 -1 1] on (1 1 0)", "guest": "Pb on a site of Ta", "series": ["Guests on sites of Ta at the top of the slip by 1/2[1 -1 1] on (1 1 0) in bcc Ta"], "definition": "A segregation energy is that of the cell with the guest at a site, less that with it at the reference, 10.6 Å from the fault's middle. A negative one means that the fault binds the guest. The crystal has slipped by 0.50 of the vector, where its energy is highest, so a negative one lowers the barrier to slip.", "method": "r²SCAN, with plane waves and PAW, in a fixed periodic cell of 108 sites, in which the faults lie 21 Å apart and the guest 9.3 Å from its images. The learned potential PET-MAD, which knows no charge, relaxed 15 starts, with the guest or its neighbours pushed off each site. r²SCAN relaxed every atom, from each ideal site, keeping each start's symmetry, with each atomic plane's centre held sideways. The plane waves faded out smoothly about a cutoff of 330 eV, with Gaussian smearing of 0.2 eV, and energies are taken to zero width. It was relaxed on 4×3×1 k-points, and its energy is on 7×6×2 (generalised). The DFT code's search for lower electronic states ran on each final structure, on the coarser mesh, and included magnetic ones. PBEsol and RPBE repeated the main sites as single points on r²SCAN's structures, at 300 and 300 eV. The structures were scaled by 0.993 for PBEsol and 1.010 for RPBE, which brings the pure host to that functional's own volume. There is no spin–orbit coupling, and no vibration or temperature. Neighbours are listed out to 3.49 Å, or to 1.22 times the nearest one's distance if that is more.", "known_errors": "These segregation energies haven't been checked against measurements. Wider or longer cells, or denser k-meshes, moved the energies of ten substitutional solutes in nonmagnetic elemental metals by 0.005 eV (5%) on average, and at most by 0.02. Larger cells weren't tried in compounds. A search with three times the starts and no symmetry changed one of 13 cases drawn at random, none of them an interstitial, by over 0.01 eV. That was Ni in TiN, by 0.06, which can leave its site in several directions. A metal's expansion is an estimate, corrected by the finer mesh's stress and a guessed stiffness, and can differ by 0.05 Å from its relaxed structure's.", "segregation_energy_on_the_site_nearest_the_fault's_middle_eV": {"r2SCAN": -0.03, "PBEsol": -0.043, "RPBE": -0.062}, "agreement": "The methods agree on the sign. They span 0.032, or 71% of their mean size.", "sites": [{"height_ang": -1.24, "segregation_energy_eV": {"r2SCAN": -0.03, "PBEsol": -0.043, "RPBE": -0.062}, "r2SCAN": {"without_the_guest": {"neighbours_ang": "6 Ta at 2.863, 2 Ta at 2.870, 2 Ta at 3.305, 2 Ta at 3.312", "bader_charge_e": -0.02}, "neighbours_ang": "2 Ta at 2.932, 2 Ta at 2.950, 2 Ta at 2.956, 1 Ta at 2.960, 1 Ta at 2.969, 1 Ta at 3.257, 1 Ta at 3.263, 1 Ta at 3.295, 1 Ta at 3.307", "move_off_the_site_ang": 0.1, "bader_charge_e": -0.9, "segregation_on_the_coarser_mesh_eV": -0.025}}, {"height_ang": -3.59, "segregation_energy_eV": {"r2SCAN": 0.169, "PBEsol": 0.182, "RPBE": 0.157}, "r2SCAN": {"without_the_guest": {"neighbours_ang": "2 Ta at 2.848, 4 Ta at 2.862, 2 Ta at 2.870, 2 Ta at 3.292, 2 Ta at 3.305, 2 Ta at 3.312", "bader_charge_e": 0.02}, "neighbours_ang": "1 Ta at 2.948, 3 Ta at 2.955, 2 Ta at 2.967, 2 Ta at 2.989, 2 Ta at 3.305, 2 Ta at 3.311, 2 Ta at 3.339", "move_off_the_site_ang": 0.01, "bader_charge_e": -0.88, "segregation_on_the_coarser_mesh_eV": 0.159}}, {"height_ang": -5.91, "segregation_energy_eV": {"r2SCAN": 0.126}, "r2SCAN": {"without_the_guest": {"neighbours_ang": "2 Ta at 2.848, 4 Ta at 2.862, 2 Ta at 2.867, 2 Ta at 3.292, 4 Ta at 3.307", "bader_charge_e": 0.01}, "neighbours_ang": "2 Ta at 2.957, 1 Ta at 2.961, 4 Ta at 2.968, 1 Ta at 2.971, 2 Ta at 3.311, 2 Ta at 3.323, 2 Ta at 3.327", "move_off_the_site_ang": 0.02, "bader_charge_e": -0.9, "segregation_on_the_coarser_mesh_eV": 0.161}}, {"height_ang": -8.25, "segregation_energy_eV": {"r2SCAN": 0.004}, "r2SCAN": {"without_the_guest": {"neighbours_ang": "6 Ta at 2.862, 2 Ta at 2.867, 6 Ta at 3.306", "bader_charge_e": 0.0}, "neighbours_ang": "3 Ta at 2.964, 1 Ta at 2.969, 4 Ta at 2.979, 2 Ta at 3.317, 3 Ta at 3.325, 1 Ta at 3.331", "move_off_the_site_ang": 0.0, "bader_charge_e": -0.9, "segregation_on_the_coarser_mesh_eV": 0.023}}, {"height_ang": -10.59, "role": "the reference", "stands_at_eV": 0.0, "r2SCAN": {"without_the_guest": {"neighbours_ang": "8 Ta at 2.862, 6 Ta at 3.305", "bader_charge_e": 0.0}, "neighbours_ang": "2 Ta at 2.965, 2 Ta at 2.971, 4 Ta at 2.979, 2 Ta at 3.313, 4 Ta at 3.326", "move_off_the_site_ang": 0.0, "bader_charge_e": -0.9}}], "change_in_the_fault's_energy_for_each_percent_of_those_sites_mJ_per_m2": {"about": "It's an estimate for dilute guests spread at random, with no segregation. One part sums the energies on the 6 atomic planes of Ta nearest the fault, and is uncertain by about 0.6, from the reference alone. The other is from the fault's own stress, as each per cent changes the lattice by +0.097%, taken as alike along all axes.", "r2SCAN": 12.1, "its_parts": {"from_the_sites": 11.0, "from_the_lattice": 1.1}}, "relaxation_volume_at_the_reference_from_the_cell's_pressure_r2SCAN_ang3": 5.3, "clean_fault_r2SCAN": {"energy_mJ_per_m2": 765, "expansion_along_the_normal_ang": 0.14, "volume_for_each_site_ang3": 18.17}, "perfect_crystal_r2SCAN": {"space_group": "Im-3m (229)", "unstrained_cell_to_which_the_indices_refer": {"a_ang": 3.305, "b_ang": 3.305, "c_ang": 3.305, "alpha": 90.0, "beta": 90.0, "gamma": 90.0}, "bulk_modulus_at_fixed_shape_and_sites_GPa": 200}, "structures_r2SCAN": {"about": "The atoms are those nearest the guest, in Å from it, with z along the fault's normal.", "cell_ang": [[7.633, -5.397, 0.0], [1.908, 10.794, 0.0], [-1.431, 0.0, 21.175]], "at_a_height_of_-1.24_ang": ["Pb 0.000 0.000 0.000", "Ta -1.003 -1.393 -2.375", "Ta 0.998 1.408 -2.373", "Ta 0.954 -2.788 0.117", "Ta 2.948 -0.007 0.091", "Ta -2.953 0.017 0.090", "Ta -0.959 2.795 0.125", "Ta 1.439 0.047 2.586", "Ta -1.455 -0.024 2.588", "Ta 1.913 -1.352 -2.262", "Ta -1.919 1.365 -2.259", "Ta -1.920 -2.677 0.092", "Ta 1.913 2.695 0.094", "Ta -0.493 -2.761 2.612", "Ta 0.488 2.770 2.620", "Ta 2.367 -2.660 2.602", "Ta -2.377 2.680 2.607", "Ta -0.003 0.005 -4.607", "Ta 0.000 -4.043 -2.237", "Ta -0.007 4.053 -2.234", "Ta 3.824 1.352 -2.254", "Ta -3.829 -1.340 -2.257", "Ta -3.819 2.702 0.133", "Ta -4.287 0.019 2.603", "Ta -3.340 -2.701 2.590", "Ta 3.341 2.706 2.593", "Ta 0.483 -1.336 4.924", "Ta -0.489 1.344 4.926"], "at_the_reference": ["Pb 0.000 0.000 0.000", "Ta 2.965 0.000 -0.002", "Ta -2.965 0.000 0.002", "Ta -0.991 2.801 -0.001", "Ta 0.991 -2.801 0.001", "Ta 0.993 1.398 -2.435", "Ta -0.993 -1.398 2.435", "Ta 0.990 1.399 2.437", "Ta -0.990 -1.399 -2.437", "Ta 1.912 2.705 -0.001", "Ta -1.912 -2.705 0.001", "Ta -1.915 1.358 -2.355", "Ta 1.915 -1.358 2.355", "Ta -1.918 1.361 2.354", "Ta 1.918 -1.361 -2.354", "Ta 3.816 -2.699 0.000", "Ta 3.818 1.340 2.346", "Ta -3.818 -1.340 -2.346", "Ta 3.820 1.344 -2.347", "Ta -3.820 -1.344 2.347", "Ta -0.009 4.051 -2.346", "Ta 0.009 -4.051 2.346", "Ta -0.006 4.052 2.345", "Ta 0.006 -4.052 -2.345", "Ta 0.001 0.000 -4.689", "Ta -0.001 0.000 4.689"]}, "run_times": ["r²SCAN relaxation of the perfect crystal, in the DFT code (1 atoms): 18 s on 8 vCPUs (AMD EPYC).", "r²SCAN single points of the perfect crystal, in the DFT code (9 atoms): 131 s on 8 vCPUs (AMD EPYC).", "r²SCAN relaxations and single points along a slip, in the DFT code (9 atoms): 742 s on 16 vCPUs (AMD EPYC).", "a search of a guest's sites and forms on the learned potential PET-MAD (108 atoms): 31 s on 16 vCPUs (Intel Xeon).", "r²SCAN runs of the wide cell without a guest, in the DFT code, 2 runs (108 atoms): 315 to 974 s each on 16 vCPUs (AMD EPYC).", "r²SCAN relaxation and single point of a guest at one site, in the DFT code, 4 runs (108 atoms): 1,644 to 2,120 s each on 32 vCPUs (AMD EPYC).", "r²SCAN relaxation and single point of a guest at one site, in the DFT code (108 atoms): 3,241 s on 16 vCPUs (AMD EPYC).", "PBEsol search for the perfect crystal's volume, in the DFT code (1 atoms): 7 s on 8 vCPUs (AMD EPYC).", "PBEsol single points on r²SCAN's structures, in the DFT code, 3 runs (108 atoms): 1,060 to 1,263 s each on 16 vCPUs (AMD EPYC).", "RPBE search for the perfect crystal's volume, in the DFT code (1 atoms): 6 s on 8 vCPUs (AMD EPYC).", "RPBE single points on r²SCAN's structures, in the DFT code (108 atoms): 1,169 s on 16 vCPUs (AMD EPYC).", "RPBE single points on r²SCAN's structures, in the DFT code, 2 runs (108 atoms): 832 to 873 s each on 32 vCPUs (AMD EPYC)."]}